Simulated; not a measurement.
{"material": "amorphous Si₄₃Al₂₃Sc₂₃Y₁₁ oxynitride with 26% N", "family": "silicate, aluminate and oxynitride glasses", "design": {"Al": 23, "Mg": 0, "Sr": 0, "La": 0, "Y": 11, "Sc": 23, "Ta": 0, "Ti": 0, "nitrogen": 26}, "nominal_atomic_percent": {"Si": 17.08, "Al": 9.13, "Sc": 9.13, "Y": 4.37, "O": 44.61, "N": 15.67}, "method": "One small cell of this glass, which a learned potential quenched from the melt. r²SCAN in the DFT code relaxed the atoms without spin, in a cell whose volume the potential had set, and HSE06 was run on the result. A gap lies between a cell's highest filled and lowest empty levels at Γ, so tail and defect states count. The formation energy is from the elements' crystals and O₂ and N₂ molecules, with no correction. The quench is many orders of magnitude faster than any real melt's, and the glass has no hydrogen or pores, so a deposited film may be denser or lighter. This composition may crystallise, unmix or lose nitrogen when it is really melted.", "check_against_measurements": "None of these values has been checked against measurements.", "atoms_in_the_cell": {"Al": 8, "N": 13, "O": 37, "Sc": 8, "Si": 14, "Y": 3}, "shows_crystalline_order": false, "formation_energy_ev_per_atom": -2.696, "r2scan_gap_ev": 3.49, "hse06_gap_ev": 4.632, "relaxation": {"converged": true, "steps": 6, "energy_change_ev": -0.122, "largest_force_left_ev_per_angstrom": 0.05}, "structure_from_the_learned_potential": {"cubic_cell_side_angstrom": 10.076, "positions_angstrom": {"Al": [[0.324, 6.857, 3.027], [3.755, 4.511, 4.527], [9.964, 6.95, 9.009], [2.097, 2.163, 9.797], [4.887, 8.289, 7.13], [5.742, 9.989, 4.7], [2.619, 5.179, 9.757], [7.818, 2.254, 8.972]], "N": [[4.096, 4.749, 8.6], [7.057, 8.669, 4.649], [2.8, 9.287, 0.336], [2.01, 7.707, 2.852], [5.924, 9.536, 0.016], [0.767, 1.396, 8.707], [8.316, 7.867, 9.532], [8.754, 2.918, 7.478], [3.902, 8.123, 8.589], [8.305, 0.309, 8.571], [9.973, 5.595, 7.738], [10.022, 0.025, 0.852], [8.861, 7.725, 2.439]], "O": [[4.128, 6.026, 3.563], [5.288, 3.162, 0.57], [1.588, 8.506, 6.074], [9.668, 9.142, 4.402], [9.922, 2.196, 2.483], [7.975, 1.838, 0.684], [2.036, 0.624, 3.891], [4.835, 3.418, 3.476], [4.862, 4.148, 5.973], [4.452, 9.232, 5.693], [6.653, 1.149, 5.589], [1.209, 3.022, 6.457], [5.191, 6.618, 6.615], [0.23, 6.641, 4.853], [2.87, 5.494, 6.083], [4.499, 7.748, 1.526], [2.566, 1.653, 1.388], [7.376, 5.169, 7.234], [8.966, 8.055, 6.624], [6.179, 2.688, 8.277], [7.762, 3.904, 2.416], [9.86, 1.008, 6.077], [9.923, 5.126, 2.906], [3.259, 5.539, 1.28], [6.576, 8.715, 7.516], [0.712, 8.722, 8.719], [7.969, 0.279, 2.693], [1.455, 3.85, 0.02], [4.886, 0.538, 3.28], [8.336, 4.061, 9.578], [6.92, 6.298, 1.179], [9.66, 6.126, 0.572], [7.445, 5.46, 4.504], [9.131, 3.572, 4.812], [2.291, 3.488, 4.143], [1.778, 6.713, 9.338], [3.606, 2.13, 8.917]], "Sc": [[2.76, 8.944, 4.608], [1.692, 9.861, 1.887], [3.383, 2.06, 3.136], [0.908, 4.989, 6.079], [8.1, 9.979, 6.353], [0.646, 2.195, 4.492], [9.649, 4.097, 1.071], [7.25, 6.856, 6.008]], "Si": [[8.267, 8.875, 3.491], [4.801, 3.194, 9.052], [8.679, 4.571, 8.029], [8.29, 7.07, 0.959], [0.123, 8.099, 5.598], [4.432, 8.698, 0.129], [3.376, 6.811, 2.305], [9.049, 1.079, 1.687], [0.159, 2.087, 7.276], [4.253, 5.297, 6.992], [2.305, 8.278, 9.146], [7.227, 9.067, 9.045], [9.93, 0.052, 9.233], [8.54, 4.579, 3.664]], "Y": [[6.914, 3.283, 5.981], [5.985, 1.178, 1.469], [5.691, 4.85, 1.994]]}}, "structure_relaxed_by_dft": {"cubic_cell_side_angstrom": 10.076, "positions_angstrom": {"Al": [[0.341, 6.876, 3.015], [3.765, 4.518, 4.545], [9.962, 6.964, 8.959], [2.095, 2.176, 9.796], [4.878, 8.306, 7.142], [5.746, 9.976, 4.692], [2.618, 5.192, 9.756], [7.82, 2.258, 8.966]], "N": [[4.093, 4.738, 8.619], [7.051, 8.661, 4.638], [2.817, 9.26, 0.384], [2.037, 7.731, 2.879], [5.94, 9.503, 0.039], [0.74, 1.433, 8.726], [8.319, 7.856, 9.514], [8.731, 2.927, 7.453], [3.908, 8.124, 8.611], [8.31, 0.312, 8.566], [9.987, 5.572, 7.726], [10.002, 0.018, 0.854], [8.868, 7.723, 2.414]], "O": [[4.139, 6.021, 3.562], [5.27, 3.146, 0.604], [1.565, 8.517, 6.052], [9.661, 9.146, 4.38], [9.92, 2.122, 2.54], [7.964, 1.823, 0.683], [2.061, 0.635, 3.901], [4.828, 3.425, 3.504], [4.882, 4.167, 5.992], [4.444, 9.234, 5.693], [6.673, 1.141, 5.575], [1.205, 3.012, 6.471], [5.182, 6.636, 6.616], [0.214, 6.632, 4.84], [2.874, 5.493, 6.103], [4.525, 7.683, 1.507], [2.541, 1.675, 1.399], [7.372, 5.177, 7.227], [8.949, 8.041, 6.601], [6.17, 2.673, 8.308], [7.771, 3.871, 2.456], [9.845, 0.999, 6.084], [9.921, 5.149, 2.863], [3.212, 5.522, 1.299], [6.564, 8.74, 7.516], [0.724, 8.745, 8.708], [7.935, 0.26, 2.678], [1.454, 3.861, 0.007], [4.87, 0.526, 3.276], [8.34, 4.064, 9.572], [6.96, 6.254, 1.154], [9.682, 6.131, 0.536], [7.459, 5.475, 4.474], [9.21, 3.653, 4.836], [2.28, 3.505, 4.16], [1.778, 6.722, 9.316], [3.607, 2.118, 8.941]], "Sc": [[2.76, 8.974, 4.617], [1.679, 9.894, 1.884], [3.383, 2.088, 3.136], [0.905, 4.97, 6.073], [8.09, 9.984, 6.344], [0.67, 2.19, 4.514], [9.655, 4.139, 1.028], [7.227, 6.84, 5.985]], "Si": [[8.255, 8.861, 3.476], [4.798, 3.183, 9.079], [8.671, 4.571, 8.019], [8.304, 7.053, 0.937], [0.105, 8.093, 5.568], [4.443, 8.664, 0.143], [3.373, 6.799, 2.311], [9.026, 1.072, 1.695], [0.138, 2.09, 7.276], [4.259, 5.3, 7.015], [2.305, 8.291, 9.171], [7.236, 9.071, 9.04], [9.932, 0.07, 9.24], [8.569, 4.588, 3.659]], "Y": [[6.921, 3.296, 5.956], [5.971, 1.152, 1.467], [5.707, 4.852, 2.01]]}}, "run_times": ["a learned potential's quench at 7 K/ps in LAMMPS, 4 melts to a run, 4 runs (398 to 403 atoms): 3,442 to 3,488 s each on 4 vCPUs (Intel Xeon).", "a learned potential's quench of 6 small cells in LAMMPS (78 atoms): 319 s on 4 vCPUs (AMD EPYC).", "r²SCAN relaxation, 6 runs (78 to 83 atoms): 35 to 73 s each on 16 vCPUs (AMD EPYC).", "r²SCAN single point, 6 runs (78 to 83 atoms): 5 to 12 s each on 16 vCPUs (AMD EPYC, Intel Xeon).", "HSE06 single point, 6 runs (78 to 83 atoms): 18 to 28 s each on 16 vCPUs (AMD EPYC, Intel Xeon)."]}